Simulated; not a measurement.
{"formula": "Ca5Sb2P", "space_group": "Pnma", "property": "effective masses", "method": {"name": "r²SCAN+rVV10 without spin–orbit coupling or phonons, as the bare bands' conductivity masses, averaged over each edge's carriers at 300 K", "program": "The DFT code and BoltzTraP2 26.3.1", "known_error": "We have no test on magnets, whose masses depend strongly on the functional."}, "notes": ["A carrier's mass is the harmonic mean over directions.", "The distance to the next band is the least at one k-point, among the states within 0.1 eV of the edge.", "The moments are held in their order, which a real crystal may have lost at 300 K. Another order, even of nearly the same energy, can halve or double a heavy mass.", "Coordinates of k are in the reciprocal axes of the conventional cell.", "The remaining notes are on the crystal's structure and ground state.", "r²SCAN+rVV10 can choose the wrong magnetic order, or give one to a crystal that really has none."], "values": {"electron_mass_mₑ": 1.0, "electron_masses_by_direction_mₑ": {"along a": 0.9, "along b": 0.93, "along c": 1.2}, "electron_density_of_states_mass_mₑ": 1.1, "effective_density_of_conduction_states_at_300_K_per_cm3": 2.7e+19, "conduction_bottom_at": "Γ", "distance_to_the_next_conduction_band_of_its_spin_eV": 0.08, "hole_mass_mₑ": 2.9, "hole_masses_by_direction_mₑ": {"along b": 1.2, "along c": 5.0, "along a": 44}, "hole_density_of_states_mass_mₑ": 6.0, "effective_density_of_valence_states_at_300_K_per_cm3": 3.7e+20, "valence_top_at": "near k = (0.5, 0.38, 0.5)", "distance_to_the_next_valence_band_of_its_spin_eV": 0.0}, "structure": {"cell": {"a": 12.286, "b": 9.208, "c": 8.056}, "sites": [["Ca", "4c", 0.0026, 0.25, 0.0455], ["Ca", "4c", 0.2136, 0.25, 0.3364], ["Ca", "4c", 0.2962, 0.25, 0.8655], ["Ca", "8d", 0.0706, 0.0377, 0.6855], ["Sb", "8d", 0.1712, 0.5116, 0.0698], ["P", "4c", 0.4853, 0.25, 0.074]], "relaxed_in": "r²SCAN+rVV10", "starting_structure": "a guess, made by putting other elements into another crystal's structure, and relaxing or resizing it with learned potentials"}, "ground_state": {"method": "r²SCAN+rVV10", "program": "dft", "energy_above_hull_meV_per_atom": 0, "magnetic_order": "antiferromagnetic"}, "notes_on_the_results": {"notes": ["The remaining notes are on the crystal's structure and ground state.", "Each spin is spread over several atoms or lies between them. The spin density's absolute value adds up to 0.94 μB per formula unit, and the moments within atomic spheres, without their signs, to 0.23. The state that counts as parallel spins has a net moment of 1.00 μB per formula unit.", "Another opposed order of its spins, which wasn't relaxed, may lie as low, and would have somewhat different moments and bands."]}, "run_times": {"this_property": ["r²SCAN+rVV10 single point with band energies, 6 runs (32 atoms, 54 k-points, spin-polarised): from 70 s (bands at 26 k-points) to 15 min (bands at 320 k-points) on 16 vCPUs (Intel Xeon), summing to 40 min.", "r²SCAN+rVV10 single point with band energies (32 atoms, 54 k-points, bands at 1 k-point, spin-polarised): 3.9 min on 4 vCPUs (Intel Xeon).", "BoltzTraP2, band interpolation and Boltzmann transport (32 atoms, 16 bands, 656 irreducible k-points): 15 s on 4 vCPUs (Intel Xeon).", "Together these used 11 vCPU-hours."]}}